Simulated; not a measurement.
{"reaction": "Ga(C2H5)I2 + HI → GaI3 + C2H6", "what": "Protolysis in the gas: the I of HI takes the place of C2H5 on Ga, and that leaves with its H.", "about": "One reaction of two uncharged molecules in the gas. The first is a precursor for atomic layer or chemical vapour deposition, a fragment of one or the product of its earlier exchanges, and the other a co-reactant, etchant, by-product or radical that it may meet. Such reactions run where doses overlap, and are only analogues of those on a surface. The reaction was listed by rule, so the same pair may react faster in another way, and its molecules may never have been made. Each is taken as a monomer, though some, such as BH3 and many of Al's, dimerise. Formulas show which atoms are joined, and no multiple bonds.", "method": {"program": "PySCF 2.15.1, in Gaussian basis sets with density fitting. Elements beyond Kr have scalar-relativistic core potentials, and lighter ones no relativity.", "search": "The learned potential OrbMol-v2 searched each molecule's shapes, conformers and spins. It sought the path from random guesses with the bonds half made, and by drawing the free molecules together, and followed each saddle down on both sides. Isomers of one complex are taken to interconvert freely.", "structures": "The lowest few forms of each molecule and the lowest path's saddles were relaxed in ωB97X-D3(BJ), in def2-TZVP with def2-SVP on C and H. So were that path's intermediates, and the reactants' complex and the deepest one where the potential binds them by over 34 kJ/mol, in one whole spin. That functional also gave the harmonic vibrations (by finite differences), the dipoles, the Mayer bond orders and the Hirshfeld charges, whose free atoms are spherical, spin-restricted Hartree–Fock ones.", "energies": "Single points on those structures in def2-TZVPD, with no counterpoise correction. ωB97M-V is the main method, and each molecule has the spin that is lowest in it. Open shells are unrestricted, and so is a singlet saddle, pair's complex or molecule with a partly filled d shell, where ωB97X-D3(BJ) finds that lower. Those states were tested for stability only in that functional, from which the others start. The d⁰ molecules of Cr, Ru and Os were tested too, unless a doubt says otherwise, but are taken as open shells only where all four functionals prefer that by 8 kJ/mol or more, since exact exchange favours it. Other singlet molecules are restricted and untested. r²SCAN has no exact exchange, and usually puts barriers too low. Spin–orbit coupling is left out, but for the levels of free O, OH and halogen atoms, which are from separate first-order PBE0 runs in our DFT code.", "CCSD(T)": "On restricted Hartree–Fock orbitals with a frozen core, in def2-TZVPP, plus MP2's change on going to def2-QZVPP. It isn't extrapolated to a complete basis. Transition metals' outer s and p shells, and the d shells of Ga to Br and In to I, are correlated in these valence bases with no counterpoise correction, which overbinds their saddles and complexes (by up to 26 kJ/mol, or 39%, in a few tests in MP2).", "thermal_terms": "Ideal gases at 1 bar, of rigid rotors with unscaled harmonic vibrations, each in one conformer. The entropy of modes under about 100 cm⁻¹ is damped by Grimme's formula. All the methods share these terms.", "rates": "Transition-state theory from the free reactants over each saddle, with Eckart's tunnelling. That is in series with their meeting, as hard spheres 5 Å across, and with the products' parting, by detailed balance with such a meeting (or for a single product, with its falling apart at kT/h). They're forward rates, in the limit of high pressure, with any complex in a steady state. An error of 10 kJ/mol changes one eightfold at 300 °C. The shared entropies' error can be tenfold too, and isn't in the spread."}, "known_errors": ["Against measurements on small molecules, ωB97M-V missed three of our five marks. Its reaction enthalpies are off by 7 kJ/mol on average (8%) in 27 cases with no transition metal, which passed, and by 20 (24%) in 14 with one, which missed. Its 16 rates of abstraction are off threefold on average, which passed. Its 12 other rates are off twentyfold, and their changes between like cases by 106%, which missed. The worst are its only two of transition metals: Ti(NMe2)4 with NH3 is ten million times too slow, for no known reason, and Fe(CO)4 with H2, which changes spin, 20,000 times too fast. Its 20 activation energies are off by 7 kJ/mol (42%), which missed. In that order CCSD(T), which lacks that Ti case, is off by 6%, 16%, elevenfold, eightfold and 21%. Four more cases have no calculated rate. Nearly all the rates are of silanes and germanes, and none is of Mo, W, Ru, Rh or Ir, nor of an exchange between centres, a silylation, an addition to an oxo or a transfer of O.", "In 47 random cases with a rate, most of them small, a separate search from other random starts gave one over ten times higher in 1 (2%), by 300,000 times, and over ten times lower in 2.", "DFT refines only the potential's lowest saddle for a stage, unless that fails. "], "molecules": {"Ga(C2H5)I2": {"spin": "singlet", "reacting_bonds": ["Ga–C 1.95 Å, order 1.04"], "charges_e": ["Ga +0.39"], "dipole_D": 2.36, "symmetry_number": 1}, "HI": {"spin": "singlet", "reacting_bonds": ["H–I 1.61 Å, order 0.99"], "dipole_D": 0.51, "symmetry_number": 1}, "GaI3": {"spin": "singlet", "reacting_bonds": ["Ga–I 2.44 Å, order 1.18"], "charges_e": ["Ga +0.32"], "dipole_D": 0.01, "symmetry_number": 6}, "C2H6": {"spin": "singlet", "reacting_bonds": ["H–C 1.10 Å, order 0.98"], "dipole_D": 0.0, "symmetry_number": 6}}, "reaction_enthalpy_at_298_K_kJ_mol": {"ωB97M-V": -118.3, "PW6B95-D3(BJ)": -127.8, "PBE0-D3(BJ)": -123.5, "r²SCAN-D4": -123.2, "CCSD(T)": -117.8, "range": "10.0 kJ/mol, 8% of their mean size", "signs": "agree"}, "of_which_zero_point_kJ_mol": 13.2, "reaction_entropy_at_298_K_J_mol_K": -14.9, "ωB97M-V_reaction_free_energy_at_1_bar_kJ_mol": {"100 °C": -112.9, "200 °C": -111.4, "300 °C": -109.8, "400 °C": -108.0}, "paths": [{"whole_spin": "singlet", "tries": 192, "path": "The lowest found. A lower one may exist.", "stages": [{"saddle_between": "the reactants' complex and the products' complex, by descents in DFT", "imaginary_mode_cm-1": "1050i", "enthalpy_over_the_free_reactants_at_298_K_kJ_mol": {"ωB97M-V": 52.0, "PW6B95-D3(BJ)": 42.9, "PBE0-D3(BJ)": 29.9, "r²SCAN-D4": 29.0, "CCSD(T)": 44.1, "range": "23.0 kJ/mol, 58% of their mean size", "signs": "agree"}, "of_which_zero_point_kJ_mol": -0.2, "entropy_at_298_K_J_mol_K": -154.0, "parting": ["Ga–C 2.07 Å, order 0.76", "H–I 1.81 Å, order 0.59"], "forming": ["Ga–I 2.77 Å, order 0.49", "H–C 1.60 Å, order 0.20"], "other_bonds_between_the_two": ["Ga–H 1.88 Å, order 0.13"], "charge_on_the_first_reactants_atoms_e": -0.03, "structure_Å": "Ga 0.00 0.00 0.00; C -0.70 1.76 0.84; H -1.65 1.74 1.41; H 0.07 1.73 1.64; C -0.57 3.01 -0.03; H 0.42 3.07 -0.49; H -0.74 3.93 0.56; H -1.31 3.01 -0.85; I 1.72 0.34 -1.72; I 0.13 -1.88 1.58; I -2.45 -0.24 -1.28; H -1.68 0.85 -0.05"}]}], "rates": {"°C": [100, 200, 300, 400], "log10_rate_constant_cm3_per_molecule_and_s": {"ωB97M-V": [-21.4, -19.9, -18.8, -18.1], "PW6B95-D3(BJ)": [-20.2, -18.9, -18.0, -17.4], "PBE0-D3(BJ)": [-18.4, -17.5, -16.8, -16.4], "r²SCAN-D4": [-18.2, -17.4, -16.7, -16.3], "CCSD(T)": [-20.4, -19.0, -18.1, -17.5], "range": [3.2, 2.5, 2.1, 1.8]}, "ωB97M-V_log10_chance_per_collision": [-11.8, -10.3, -9.3, -8.6], "ωB97M-V_limited_at_300_°C_by": "a saddle", "ωB97M-V_tunnelling_factor_at_the_highest_saddle": [2.2, 1.6, 1.4, 1.2]}, "run_times": ["search over shapes, conformers and spins, with the learned potential OrbMol-v2, 4 runs (2 to 10 atoms): 7 to 33 s each on 4 vCPUs (AMD EPYC, Intel Xeon).", "ωB97X-D3(BJ) relaxations and vibrations, and single points in four functionals, in PySCF, 2 runs (4 to 10 atoms): 123 to 595 s each on 8 vCPUs (AMD EPYC).", "ωB97X-D3(BJ) relaxations and vibrations, and single points in four functionals, in PySCF, 2 runs (2 to 8 atoms): 11 to 34 s each on 4 vCPUs (AMD EPYC).", "search for a reaction's path, with the learned potential OrbMol-v2, 2 runs (12 atoms): 279 to 534 s each on 16 vCPUs (AMD EPYC).", "ωB97X-D3(BJ) saddle search and vibrations, and single points in four functionals, in PySCF (12 atoms): 2,685 s on 8 vCPUs (AMD EPYC).", "CCSD(T) in a triple-zeta basis, and MP2 in that and a quadruple-zeta one, in PySCF (12 atoms): 5,506 s on 32 vCPUs (Intel Xeon).", "CCSD(T) in a triple-zeta basis, and MP2 in that and a quadruple-zeta one, in PySCF (10 atoms): 1,248 s on 16 vCPUs (Intel Xeon).", "CCSD(T) in a triple-zeta basis, and MP2 in that and a quadruple-zeta one, in PySCF, 2 runs (2 to 8 atoms): 5 to 32 s each on 4 vCPUs (AMD EPYC, Intel Xeon).", "CCSD(T) in a triple-zeta basis, and MP2 in that and a quadruple-zeta one, in PySCF (4 atoms): 552 s on 8 vCPUs (AMD EPYC)."]}